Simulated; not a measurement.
{"material": "LiBi", "structure_type": "space group P4/mmm", "space_group": "P4/mmm (123)", "method": "Plane-wave PAW DFT, on a perfect, fully ordered crystal. r²SCAN, PBEsol and RPBE each relaxed it at 0 K within its space group, and searched its primitive cell for a lower electronic or magnetic state. Each keeps its own lattice. The main method is r²SCAN, whose lattice and moments any further method takes, with no such search. Spin–orbit coupling is left out unless it's named. The values are thermal means at 295 K over the interpolated bands' Fermi surface, of both spins. ρλ is the resistivity times the mean free path if every state has the same path, and at equal specularity and reflection a lower one usually means that walls and grain boundaries cost less. Its mean is that of the mean conductivity. The ballistic conductance is per area of the named plane. Sheets are counted in the double-zone scheme where the space group sticks bands together. These values have no lab check of their own.", "conventional_cell_by_method": {"r²SCAN": {"a_A": 3.3302, "c_A": 4.3097}, "PBEsol": {"a_A": 3.3189, "c_A": 4.1925}, "RPBE": {"a_A": 3.3991, "c_A": 4.2962}}, "primitive_cell_in_r²SCAN": {"vectors_A": [[3.3302, 0.0, 0.0], [0.0, 3.3302, 0.0], [0.0, 0.0, 4.3097]], "fractional_sites": [["Li", 0.0, 0.0, 0.0], ["Bi", 0.5, 0.5, 0.5]]}, "by_method": {"r²SCAN": {"rho_lambda_1e-16_ohm_m2": {"along a": 8.4, "along c": 16.9, "mean": 10.1}, "ballistic_conductance_1e15_S_m2": {"(001)": 0.422, "(100)": 0.768, "(110)": 0.866, "(101)": 0.707, "(111)": 0.832, "mean over all planes": 0.743}, "area_of_both_spins_per_A2": 30.3, "mean_speed_1e5_m_s": 15.6, "states_per_eV_and_atom": 0.31}, "PBEsol": {"rho_lambda_1e-16_ohm_m2": {"along a": 8.38, "along c": 14.6, "mean": 9.77}, "ballistic_conductance_1e15_S_m2": {"(001)": 0.479, "(100)": 0.775, "(110)": 0.877, "(101)": 0.735, "(111)": 0.851, "mean over all planes": 0.768}, "area_of_both_spins_per_A2": 31.3, "mean_speed_1e5_m_s": 14.8, "states_per_eV_and_atom": 0.319}, "RPBE": {"rho_lambda_1e-16_ohm_m2": {"along a": 8.96, "along c": 15.3, "mean": 10.4}, "ballistic_conductance_1e15_S_m2": {"(001)": 0.457, "(100)": 0.724, "(110)": 0.821, "(101)": 0.689, "(111)": 0.799, "mean over all planes": 0.721}, "area_of_both_spins_per_A2": 29.4, "mean_speed_1e5_m_s": 13.9, "states_per_eV_and_atom": 0.345}, "r²SCAN with spin–orbit coupling": {"rho_lambda_1e-16_ohm_m2": {"along a": 10.6, "along c": 21.4, "mean": 12.7}, "ballistic_conductance_1e15_S_m2": {"(001)": 0.339, "(100)": 0.603, "(110)": 0.69, "(101)": 0.557, "(111)": 0.658, "mean over all planes": 0.59}, "area_of_both_spins_per_A2": 24.1, "mean_speed_1e5_m_s": 12.5, "states_per_eV_and_atom": 0.315}, "LAK": {"rho_lambda_1e-16_ohm_m2": {"along a": 8.41, "along c": 16.4, "mean": 10.0}, "ballistic_conductance_1e15_S_m2": {"(001)": 0.434, "(100)": 0.768, "(110)": 0.868, "(101)": 0.71, "(111)": 0.835, "mean over all planes": 0.747}, "area_of_both_spins_per_A2": 30.5, "mean_speed_1e5_m_s": 15.9, "states_per_eV_and_atom": 0.303}, "TASK": {"rho_lambda_1e-16_ohm_m2": {"along a": 8.32, "along c": 18.0, "mean": 10.1}, "ballistic_conductance_1e15_S_m2": {"(001)": 0.397, "(100)": 0.771, "(110)": 0.871, "(101)": 0.701, "(111)": 0.832, "mean over all planes": 0.74}, "area_of_both_spins_per_A2": 30.2, "mean_speed_1e5_m_s": 16.7, "states_per_eV_and_atom": 0.294}, "HSE06": {"rho_lambda_1e-16_ohm_m2": {"along a": 8.54, "along c": 16.9, "mean": 10.2}, "ballistic_conductance_1e15_S_m2": {"(001)": 0.423, "(100)": 0.756, "(110)": 0.853, "(101)": 0.698, "(111)": 0.82, "mean over all planes": 0.733}, "area_of_both_spins_per_A2": 29.9, "mean_speed_1e5_m_s": 16.5, "states_per_eV_and_atom": 0.287}}, "mean_rho_lambda": {"range_across_methods_as_percent_of_their_mean": 28.0, "over_copper's_in_the_same_functional": {"r²SCAN": 1.54, "PBEsol": 1.5, "RPBE": 1.5, "r²SCAN with spin–orbit coupling": 1.93, "LAK": 1.52, "TASK": 1.54, "HSE06": 1.55}}, "sheets_in_r²SCAN_at_0_K_with_at_least_1_percent_of_the_area": [{"copies": 1, "form": "open", "percent_of_the_area": 52.0, "mean_speed_1e5_m_s": 15.6}, {"copies": 1, "form": "open", "percent_of_the_area": 28.0, "mean_speed_1e5_m_s": 18.4}, {"copies": 2, "form": "closed, around holes", "percent_of_the_area": 20.0, "mean_speed_1e5_m_s": 11.1}], "percent_of_the_projected_states_within_0.1_eV_of_the_Fermi_level_in_r²SCAN": {"Li s": 2, "Li p": 3, "Bi s": 5, "Bi p": 89, "Bi d": 1}, "run_times": ["r²SCAN relaxation of the crystal, with a search for lower electronic states, in the DFT code (2 atoms): 88 s on 32 vCPUs (Intel Xeon).", "PBEsol relaxation of the crystal, with a search for lower electronic states, in the DFT code (2 atoms): 32 s on 32 vCPUs (AMD EPYC 9755).", "RPBE relaxation of the crystal, with a search for lower electronic states, in the DFT code (2 atoms): 32 s on 32 vCPUs (AMD EPYC 9755).", "r²SCAN Fermi surface, in the DFT code (2 atoms): 11 s on 16 vCPUs (Intel Xeon 6975P-C).", "PBEsol Fermi surface, in the DFT code (2 atoms): 6 s on 16 vCPUs (Intel Xeon 6975P-C).", "RPBE Fermi surface, in the DFT code (2 atoms): 5 s on 16 vCPUs (AMD EPYC).", "r²SCAN with spin–orbit coupling Fermi surface, in the DFT code (2 atoms): 27 s on 16 vCPUs (Intel Xeon).", "LAK Fermi surface, in the DFT code (2 atoms): 19 s on 16 vCPUs (Intel Xeon).", "TASK Fermi surface, in the DFT code (2 atoms): 8 s on 16 vCPUs (Intel Xeon).", "HSE06 Fermi surface, in the DFT code (2 atoms): 12 s on 16 vCPUs (Intel Xeon Platinum 8488C)."]}